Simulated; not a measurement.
{"material": "P4/mmm FePt(100) on C2/m Sc₂Si₂O₇(110)", "family": "metals on semiconductors and insulators", "design": {"substrate": "Sc2Si2O7", "film": "FePt", "fit": 1}, "method": "One abrupt interface between two stoichiometric slabs in vacuum, at 0 K, with the film strained to the substrate. Indices are on the axes of each space group's standard setting. Each crystal was relaxed beforehand in r²SCAN+rVV10 in VASP. The learned potential PET-MAD ranked its faces and endings, and with D3 chose the arrangement, and but for magnetic metals and some other magnets set the film's thinning and inner displacements and each slab's far face, which DFT holds as they are. r²SCAN+rVV10 in our DFT code (PAW, 480 eV, dipole correction) relaxed up to 6 Å on each side of the interface, and the same atoms of each slab alone, for up to three pairs of endings. The values are those of the pair with the highest work of separation less the cost of its two cuts, which is the potential's less what the bare slabs gain in DFT. Band edges are those of the unstrained bulk crystals in HSE06, plus any spin–orbit shift from r²SCAN in VASP, lined up by the atoms' potentials in each slab's middle, and followed to the interface along any field there.", "check_against_measurements": {"summary": "The barriers were compared with published measurements on 249 pairs, whatever face was measured and with a pair's two barriers related by its measured gap, and were 0.45 eV off for electrons and 0.53 for holes (root mean square), with the largest misses on wide gaps. Their differences between two substrates under one metal beat predicting none, though for electrons only narrowly without the gaps of over 5 eV, but those between two metals on one substrate didn't: they were 0.44 eV off against 0.38, though 70% of those measured at 0.2 eV or more had the right sign. The works were compared with those of 62 pairs, mostly from liquid drops on ceramics or glass and then raised by 28% (the median by which the solid metals' calculated surface energies exceed their liquids' measured surface tensions), and were 0.76 J/m² too high on average, most of all on nitrides, SiC and diamond, and their differences were worse than predicting none (1.04 against 0.54 J/m²). The dipole is unchecked. Where two metals' barriers were calculated to differ by 0.65 eV or more, the measured difference was typically a third of that, so a ranking of metals is the calculation's, and may not hold in real contacts. The 25 electron barriers that were calculated at 0.6 eV or less, with 1.5 eV or more for holes, were 0.5 eV too low on average. About a fifth of the library was added after this comparison: most of its magnets, ordered alloys and semimetals, every crystal of over 24 atoms, and those with Pr, Nd or a noble gas. Eleven electron barriers with those metals, seven of them Cr's, were then 0.77 eV off, or 0.43 without Cr on BN, which was 2.2 eV too low. Three more were stopped unfinished.", "properties": {"electron barrier": {"bar": "missed, with an error in a change of substrate of 0.63 eV, against a bar of 0.40 and 1.31 for predicting no change", "least_change_taken_as_resolved": "0.65 eV"}, "hole barrier": {"bar": "missed, with an error in a change of substrate of 0.80 eV, against a bar of 0.40 and 1.71 for predicting no change", "least_change_taken_as_resolved": "0.8 eV"}}, "failed": {"a barrier's change between two metals on one substrate": "an error of 0.44 eV, against a bar of 0.40 and 0.38 for predicting no change", "work of separation": "an error in a change of 1.04 J/m², against a bar of 0.45 and 0.54 for predicting no change"}}, "known_limit": "Against measurements of liquid metals on crystals with a gap, this method's works of separation did worse than predicting no change. They are those of ideal, clean faces, and can be many times the measured ones, above all on diamond, SiC and nitrides.", "warnings": ["Nothing tests how far the two crystals would react in time, or whether this interface could be grown. Other faces, endings or oxygen contents can give very different values."], "substrate": {"formula": "Sc2Si2O7", "space_group": "C2/m", "lattice_lengths_A": [6.513, 8.496, 4.681], "face": "(110)", "cells_in_the_ending": 1, "outer_planes_before_relaxing": "O₂, Sc at 0.4 Å, Si at 0.9 Å, O at 1.6 Å", "on_the_relaxed_bare_face": "each element's outermost atom lies at a depth of 0.0 Å for O, 0.7 Å for Sc and 0.9 Å for Si", "hse06_gap_eV": 6.39, "r2scan_rvv10_gap_without_spin_orbit_coupling_eV": 4.94, "spin_orbit_coupling_included": false, "bare_ionisation_energy_eV": 8.66, "bare_electron_affinity_eV": 2.28}, "film": {"formula": "FePt", "space_group": "P4/mmm", "lattice_lengths_A": [2.727, 2.727, 3.709], "face": "(100)", "cells_in_the_ending": 1, "outer_planes_before_relaxing": "Fe, Pt at 1.4 Å, Fe at 2.7 Å", "on_the_relaxed_bare_face": "each element's outermost atom lies at a depth of 0.0 Å for Fe and 1.1 Å for Pt", "note": "The lattice lengths are the unstrained crystal's, and the bare levels the strained film's.", "bare_work_function_eV": 3.91}, "fit": "5 cells of FePt(100) on 2 of Sc₂Si₂O₇(110), with [011] along [001], in 49.7 Å² and 138 atoms; the film is strained by +2.0% and −3.7% in the plane and +1.0% along its normal", "values": {"electron_barrier_eV": 1.23, "hole_barrier_eV": 5.16, "work_of_separation_J_per_m2": 1.15, "shortest_distance_across_A": 1.97, "interface_dipole_eV": 0.41}, "standard_errors": {}, "definitions": {"electron_barrier_eV": "The substrate's conduction edge less the Fermi level.", "hole_barrier_eV": "The Fermi level less the substrate's valence edge.", "work_of_separation_J_per_m2": "The energy to part the interface into two relaxed slabs, with the film still strained.", "shortest_distance_across_A": "The shortest distance between an atom of the substrate and one of the film.", "interface_dipole_eV": "How far joining raises the film's levels against the substrate's, from where a common vacuum level puts them."}, "search": ["the learned potential PET-MAD, with D3's dispersion, relaxed 32 placings of 2 pairs of endings, and has a work of separation of 1.88 J/m² for this one", "Sc₂Si₂O₇ ends, before relaxing and in one cell of its face, in O₂, Sc at 0.4 Å, Si at 0.9 Å, O at 1.6 Å", "FePt ends, before relaxing and in one cell of its face, in Fe, Pt at 1.4 Å, Fe at 2.7 Å", "FePt's (100) is (110) on the fcc-like axes that are often used for it", "the potential has no spin, and was given Cr in place of Fe", "in the search, ferromagnetic FePt kept its bulk's structure throughout"], "other_endings": ["in the same DFT with FePt ending in Pt, Fe at 1.4 Å, Pt at 2.7 Å, which ranks 0.38 J/m² behind: electron barrier 2.10 eV, hole barrier 4.28 eV, dipole +0.48 eV and work of separation 1.07 J/m², with a bare work function of 4.87 eV for FePt and Pt–O nearest across (its joined cell's furthest atom, of O, moved 0.44 Å)"], "bonding": "shortest distance across 1.97 Å (Fe–O, the film's atom first); contacts within 1.17 times their covalent radii and 0.7 Å of both atoms' shortest: Fe–O 6.0 per nm² at 1.97–2.31 Å, Fe–Sc 4.0 per nm² at 2.76–2.79 Å", "structure": {"cell_A": [[4.681, 0.0, 0.0], [-1.433, 10.609, 0.0], [0.0, 0.0, 48.0]], "symbols": "O O Sc Si O O O Si Sc O O O O Sc Si O O O Si Sc O O O O Sc Si O O O Si Sc O O O O Sc Si O O O Si Sc O O O O Sc Si O O O Si Sc O O O O Sc Si O O O Si Sc O O O O Sc Si O O O Si Sc O O O O Sc Si O O O Si Sc O O Pt Fe Pt Fe Pt Fe Pt Fe Pt Fe Pt Fe Pt Fe Pt Fe Pt Fe Pt Fe Pt Fe Pt Fe Pt Fe Pt Fe Pt Fe Pt Fe Pt Fe Pt Fe Pt Fe Pt Fe Pt Fe Pt Fe Pt Fe Pt Fe Pt Fe", "substrate_atoms": 88, "positions_from_the_learned_potential_A": [[2.63, 0.29, 7.47], [4.28, 2.59, 7.23], [1.03, 3.84, 7.9], [3.38, 1.57, 8.11], [2.28, 2.56, 8.88], [4.35, 1.01, 9.32], [0.39, 4.14, 9.77], [-0.5, 5.33, 10.46], [1.8, 2.89, 10.9], [2.92, 4.66, 11.24], [1.13, 0.98, 11.41], [3.19, 2.13, 12.39], [0.66, 3.8, 12.39], [2.53, 0.2, 12.82], [4.12, 3.16, 13.26], [3.19, 4.28, 14.0], [0.19, 2.3, 14.4], [1.87, 0.33, 14.8], [0.94, 1.45, 15.54], [2.53, 4.41, 15.97], [4.4, 0.81, 16.4], [1.87, 2.48, 16.4], [3.91, 3.63, 17.48], [1.38, 5.3, 17.48], [3.25, 1.7, 17.91], [0.16, 4.66, 18.34], [-0.05, 0.47, 19.08], [0.91, 3.8, 19.48], [2.59, 1.83, 19.88], [1.66, 2.95, 20.63], [3.96, 0.61, 21.06], [0.45, 2.31, 21.51], [2.59, 3.97, 21.51], [-0.02, 5.13, 22.58], [2.85, 1.48, 22.64], [3.98, 3.23, 22.96], [1.54, 0.87, 23.38], [0.69, 2.01, 24.16], [1.44, 5.27, 24.78], [3.47, 3.59, 24.96], [2.43, 4.52, 25.78], [-0.06, 2.21, 26.07], [1.61, 3.49, 26.78], [3.77, 0.43, 26.45], [1.91, 5.59, 7.47], [3.57, 7.9, 7.23], [0.31, 9.14, 7.9], [2.67, 6.87, 8.11], [1.56, 7.86, 8.88], [3.63, 6.32, 9.32], [-0.33, 9.45, 9.77], [0.21, 0.02, 10.46], [1.08, 8.19, 10.9], [2.2, 9.96, 11.24], [0.41, 6.28, 11.41], [2.48, 7.43, 12.39], [-0.06, 9.11, 12.39], [1.81, 5.5, 12.82], [3.41, 8.46, 13.26], [2.48, 9.58, 14.0], [-0.53, 7.61, 14.4], [1.15, 5.64, 14.8], [0.22, 6.76, 15.54], [1.81, 9.71, 15.97], [3.69, 6.11, 16.4], [1.15, 7.78, 16.4], [3.19, 8.93, 17.48], [0.66, 10.61, 17.48], [2.53, 7.0, 17.91], [-0.56, 9.96, 18.34], [-0.77, 5.78, 19.08], [0.19, 9.11, 19.48], [1.87, 7.14, 19.88], [0.94, 8.26, 20.63], [3.25, 5.91, 21.06], [-0.27, 7.6, 21.5], [1.86, 9.26, 21.52], [-0.78, 10.46, 22.47], [2.15, 6.74, 22.7], [3.27, 8.52, 22.96], [0.87, 6.14, 23.51], [-0.06, 7.29, 24.19], [0.66, 10.48, 24.52], [2.67, 8.84, 24.95], [1.6, 9.85, 25.64], [-0.77, 7.62, 26.09], [0.61, 8.99, 26.57], [3.25, 5.61, 26.72], [3.47, 8.62, 40.77], [1.13, 8.62, 39.39], [3.47, 8.62, 38.01], [1.13, 8.62, 36.64], [3.47, 8.62, 35.26], [1.13, 8.62, 33.88], [3.47, 8.62, 32.51], [1.13, 8.62, 31.13], [3.47, 8.62, 29.75], [1.13, 8.62, 28.38], [1.81, 0.13, 40.77], [4.15, 0.13, 39.39], [1.81, 0.13, 38.01], [4.15, 0.13, 36.64], [1.81, 0.13, 35.26], [4.15, 0.13, 33.88], [1.81, 0.13, 32.51], [4.15, 0.13, 31.13], [1.81, 0.13, 29.75], [4.15, 0.13, 28.38], [0.3, 4.37, 40.77], [2.64, 4.37, 39.39], [0.3, 4.37, 38.01], [2.64, 4.37, 36.64], [0.3, 4.37, 35.26], [2.64, 4.37, 33.88], [0.3, 4.37, 32.51], [2.64, 4.37, 31.13], [0.3, 4.37, 29.75], [2.64, 4.37, 28.38], [3.39, 2.25, 40.77], [1.05, 2.25, 39.39], [3.39, 2.25, 38.01], [1.05, 2.25, 36.64], [3.39, 2.25, 35.26], [1.05, 2.25, 33.88], [3.39, 2.25, 32.51], [1.05, 2.25, 31.13], [3.39, 2.25, 29.75], [1.05, 2.25, 28.38], [1.88, 6.5, 40.77], [-0.46, 6.5, 39.39], [1.88, 6.5, 38.01], [-0.46, 6.5, 36.64], [1.88, 6.5, 35.26], [-0.46, 6.5, 33.88], [1.88, 6.5, 32.51], [-0.46, 6.5, 31.13], [1.88, 6.5, 29.75], [-0.46, 6.5, 28.38]], "relaxed_positions_A": [[2.63, 0.29, 7.47], [4.28, 2.59, 7.23], [1.03, 3.84, 7.9], [3.38, 1.57, 8.11], [2.28, 2.56, 8.88], [4.35, 1.01, 9.32], [0.39, 4.14, 9.77], [-0.5, 5.33, 10.46], [1.8, 2.89, 10.9], [2.92, 4.66, 11.24], [1.13, 0.98, 11.41], [3.19, 2.13, 12.39], [0.66, 3.8, 12.39], [2.53, 0.2, 12.82], [4.12, 3.16, 13.26], [3.19, 4.28, 14.0], [0.19, 2.3, 14.4], [1.87, 0.33, 14.8], [0.94, 1.45, 15.54], [2.53, 4.41, 15.97], [4.4, 0.81, 16.4], [1.87, 2.48, 16.4], [3.91, 3.63, 17.48], [1.38, 5.3, 17.48], [3.25, 1.7, 17.91], [0.16, 4.66, 18.34], [-0.05, 0.47, 19.08], [0.91, 3.8, 19.48], [2.59, 1.83, 19.88], [1.66, 2.95, 20.63], [3.96, 0.61, 21.06], [0.44, 2.31, 21.49], [2.59, 3.97, 21.5], [-0.04, 5.13, 22.48], [2.85, 1.47, 22.63], [4.0, 3.22, 22.99], [1.57, 0.82, 23.4], [0.7, 1.97, 24.16], [1.42, 5.09, 24.57], [3.49, 3.54, 24.99], [2.4, 4.53, 25.73], [0.03, 2.28, 26.1], [1.54, 3.56, 26.72], [3.84, 0.45, 26.4], [1.91, 5.59, 7.47], [3.57, 7.9, 7.23], [0.31, 9.14, 7.9], [2.67, 6.87, 8.11], [1.56, 7.86, 8.88], [3.63, 6.32, 9.32], [-0.33, 9.45, 9.77], [0.21, 0.02, 10.46], [1.08, 8.19, 10.9], [2.2, 9.96, 11.24], [0.41, 6.28, 11.41], [2.48, 7.43, 12.39], [-0.06, 9.11, 12.39], [1.81, 5.5, 12.82], [3.41, 8.46, 13.26], [2.48, 9.58, 14.0], [-0.53, 7.61, 14.4], [1.15, 5.64, 14.8], [0.22, 6.76, 15.54], [1.81, 9.71, 15.97], [3.69, 6.11, 16.4], [1.15, 7.78, 16.4], [3.19, 8.93, 17.48], [0.66, 10.61, 17.48], [2.53, 7.0, 17.91], [-0.56, 9.96, 18.34], [-0.77, 5.78, 19.08], [0.19, 9.11, 19.48], [1.87, 7.14, 19.88], [0.94, 8.26, 20.63], [3.25, 5.91, 21.06], [-0.27, 7.6, 21.48], [1.87, 9.27, 21.5], [-0.77, 10.45, 22.46], [2.14, 6.76, 22.65], [3.3, 8.51, 22.97], [0.87, 6.1, 23.43], [-0.02, 7.25, 24.16], [0.72, 10.4, 24.5], [2.79, 8.85, 24.95], [1.68, 9.83, 25.64], [-0.72, 7.57, 26.09], [0.78, 8.86, 26.56], [3.13, 5.74, 26.5], [3.28, 8.73, 40.78], [0.94, 8.73, 39.41], [3.28, 8.73, 38.03], [0.94, 8.73, 36.65], [3.28, 8.73, 35.28], [0.94, 8.73, 33.9], [3.27, 8.73, 32.54], [0.9, 8.72, 31.27], [3.13, 8.82, 29.67], [0.76, 8.6, 28.51], [1.62, 0.24, 40.78], [3.96, 0.24, 39.41], [1.62, 0.24, 38.03], [3.96, 0.24, 36.65], [1.62, 0.24, 35.28], [3.96, 0.24, 33.9], [1.62, 0.24, 32.55], [4.0, 0.25, 31.24], [1.73, 0.17, 29.74], [4.14, 0.39, 28.43], [0.11, 4.48, 40.78], [2.45, 4.48, 39.41], [0.11, 4.48, 38.03], [2.45, 4.48, 36.65], [0.11, 4.48, 35.28], [2.45, 4.48, 33.9], [0.11, 4.48, 32.57], [2.43, 4.48, 31.14], [0.09, 4.49, 29.82], [2.42, 4.49, 28.64], [3.2, 2.36, 40.78], [0.86, 2.36, 39.41], [3.2, 2.36, 38.03], [0.86, 2.36, 36.65], [3.2, 2.36, 35.28], [0.86, 2.36, 33.9], [3.2, 2.37, 32.56], [0.9, 2.35, 31.22], [3.29, 2.32, 29.77], [0.95, 2.37, 28.7], [1.69, 6.61, 40.78], [-0.65, 6.61, 39.41], [1.69, 6.61, 38.03], [-0.65, 6.61, 36.65], [1.69, 6.61, 35.28], [-0.65, 6.61, 33.9], [1.69, 6.6, 32.57], [-0.69, 6.62, 31.22], [1.61, 6.64, 29.82], [-0.73, 6.6, 28.71]], "largest_force_eV_per_A": 0.069}, "run_times": ["structure search with the learned potential PET-MAD and D3 (138 atoms): 393 s on 16 vCPUs (AMD EPYC).", "r²SCAN+rVV10 potentials and edges of a bulk crystal in our DFT code (11 atoms): 5 s on 16 vCPUs (AMD EPYC).", "HSE06 band edges of a bulk crystal in our DFT code (11 atoms): 7 s on 16 vCPUs (AMD EPYC).", "r²SCAN+rVV10 relaxation of a slab in our DFT code, 5 runs (50 to 138 atoms): 71 to 2,983 s each on 16 vCPUs (AMD EPYC, Intel Xeon).", "r²SCAN+rVV10 single point of a slab in our DFT code, 2 runs (138 atoms): 482 to 496 s each on 60 vCPUs (AMD EPYC, Intel Xeon).", "r²SCAN+rVV10 single point of a slab in our DFT code, 3 runs (50 to 88 atoms): 177 to 193 s each on 16 vCPUs (AMD EPYC, Intel Xeon)."]}